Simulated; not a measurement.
{"capacitor": "A film of polar (Pca2₁) Hf₀.₅Zr₀.₅O₂ (001), 8 cation planes thick, at the polar bulk's lattice, between Ag(111) electrodes, polarised upwards, with one O moved from the film's outermost layer into the electrode at the top face", "model": "It's a periodic stack at 0 K, which starts as one domain with abrupt, coherent interfaces, though the search may move their outermost anions. One slab of the electrode joins the film's top to the next image's bottom, which shorts the capacitor. The cell's area is 79.2 Å², each plane has 6 of the film's cations, and the electrodes are strained onto it. The alloy is one ordered arrangement, with the same composition in every layer, so its gap can differ from a random alloy's. Unless a change is named, the film starts stoichiometric, with each face ending in half of a plane of O, one for each outermost cation. Polarisation is counted from the cubic fluorite's, with every O kept between its two planes of cations.", "method": "Plane-wave PAW DFT in VASP 6.6.1 at 520 eV, with 2 irreducible k-points, Gaussian smearing of 0.15 eV and no spin. For each face the learned potential PET-MAD proposed structures, from a basin-hopping search of the registry and the outermost atoms' places, at one orientation of the electrode. Where it found several low ones, they were ranked by three DFT steps each, in a film of 6 cation planes whose middle was held as in the bulk. The whole stack's atoms and its third cell vector were then relaxed in r²SCAN+rVV10, with PET-MAD proposing the steps. Every other method is a single point on that structure. In that relaxed stack PET-MAD tried 18 anions to take and 24 places for the atom. After three DFT steps its best starts had 0.21 eV and 0.00 eV over the one that was relaxed in r²SCAN+rVV10, as a neutral cell. The defect repeats every 79 Å² (1.3×10¹⁴ cm⁻²), with its nearest image 5.2 Å away. A defect can trade electrons with the electrodes, and a charged one is then a sheet of charge, which can cost more than a dilute one would. No atom enters or leaves the cell. Where atoms took each other's sites, the defect is given where it ended. The emptied site is carried with the cation planes beside it. The bands' shifts are those of the electrostatic potential at the cations. A barrier is the distance from the Fermi level to the film's band edge, extrapolated to its outermost cations along the straight line of the electrostatic potential at its middle's atoms, whose slope is the field. In a polar (001) fluorite that line is fitted with a tail from each face, which falls to 31% a plane, so its field is the one that the middle would have without the faces' distortions. r²SCAN+rVV10's edges are those of a crystal that repeats the film's middle, on a Γ-centred mesh and without spin–orbit coupling. A layer's offset is null where it lacks a fifth or more of the bulk's anions. The outermost layer has the O on both sides of the outermost cations.", "known_errors": "Against measurements of which electrode takes more oxygen from Hf₀.₅Zr₀.₅O₂, three of four pairs are in the right order, which just misses our mark. TiN rightly comes before RuO₂, Mo and Pt, but W wrongly comes after Pt, by 0.3 eV (9%). Faces of nearly the same energy can have very different barriers, and the search can miss a lower one. Between HfO₂, Hf₀.₅Zr₀.₅O₂ and ZrO₂ on one electrode, beyond the usual shift between those films, 30% of the barriers differed by over 0.25 eV (14% of their mean), and the worst by 2.5 eV, which can reverse the change on switching. So such a difference may come from the face that was found, and not from the film or electrode.", "numerical_checks": "The relaxation took 6 DFT points, and left a largest force of 0.024 eV/Å. A single point with spin ended with no moment over 0.05 µB.", "doubts": ["Some of these results are doubtful; see the notes after them."], "the_film's_bulk": {"lattice": "stress-free", "atoms_in_its_cell": 12, "that_cell's_r²SCAN+rVV10_edges_A": [5.245, 5.035, 5.057], "angles_deg": [90.0, 90.0, 90.0], "gaps_eV": {"r²SCAN+rVV10": 4.59, "PBEsol": 4.03, "LDA": 3.97, "RPBE": 4.14, "TASK": 5.33, "HSE06": 5.75}, "the_polar_phase's_r²SCAN+rVV10_polarisation_across_the_film_uC_per_cm2": 54.7, "its_PBEsol_optical_permittivity": 5.22}, "the_electrodes": {"crystal": "fcc Ag", "face": "Ag(111)", "r²SCAN+rVV10_bulk_a_b_c_A": [4.084, 4.084, 4.084], "principal_strains_to_fit_the_film_percent": [4.9, 4.6], "atomic_planes": 5, "atoms_in_its_first_plane": {"Ag": 10}}, "energy_to_make_it_eV": {"r²SCAN+rVV10": 4.42, "PBEsol": 4.11, "LDA": 3.82, "RPBE": 4.88, "the_methods_agree_in_sign": "yes", "PBEsol_on_a_finer_k-mesh": 4.21}, "without_the_defect": {"outcome": "It stays polar, with 110% of the bulk's polarisation across its middle.", "r²SCAN+rVV10_barriers_at_the_bottom_and_top_eV": {"for_electrons": [1.72, 2.29], "for_holes": [2.9, 2.32]}, "r²SCAN+rVV10_upward_field_MV_per_cm": 3.3}, "r²SCAN+rVV10_surroundings": {"the_emptied_site": {"height_above_the_bottom_cation_plane_A": 17.7, "its_nearest_atoms_before_A": "Zr 1.97; Hf 2.00; Ag 2.58; O 2.69; O 2.72; O 2.76; Zr 2.81; O 2.83", "and_after_A": "Zr 1.83; O 1.88; Hf 2.07; Ag 2.31; O 2.52; O 2.64; O 2.77; O 2.79"}, "the_moved_or_added_atom": {"height_above_the_bottom_cation_plane_A": 20.95, "its_nearest_atoms_A": "Ag 2.22; Ag 2.29; Ag 2.30; Ag 2.30; Ag 2.36; Ag 2.41", "Bader_charge_e": -1.04, "depth_past_the_electrode's_first_plane_of_metal_A": 1.01}, "electrons_that_the_electrode's_own_atoms_gain_at_the_bottom_and_top_by_Bader": [-0.02, -0.16], "cation_planes_from_the_bottom": {"height_A": [0.0, 2.47, 5.0, 7.52, 10.05, 12.56, 15.03, 17.39], "cations'_offset_above_their_layer's_anions_A": [null, 0.31, 0.32, 0.31, 0.32, 0.33, 0.34, null], "that_offset_in_the_bulk_A": [0.29, 0.29, 0.29, 0.29, 0.29, 0.29, 0.29, 0.29], "states_at_the_Fermi_level_per_eV_and_cation": [0.02, 0.0015, 0.00012, 2e-05, 7e-05, 0.00079, 0.0072, 0.16], "cations'_mean_Bader_charge_e": [2.58, 2.66, 2.67, 2.67, 2.67, 2.67, 2.66, 2.42], "that_offset_without_the_defect_A": [null, 0.31, 0.32, 0.32, 0.32, 0.33, 0.36, null], "the_defect's_shift_of_the_bands_against_the_Fermi_level_eV": [-0.06, -0.06, -0.07, -0.08, -0.1, -0.14, -0.19, -0.14]}}, "r²SCAN+rVV10_structure": {"formula": "O96Hf24Zr24Ag50", "cell_A": [[5.245, 0.0, 0.0], [0.005, 15.105, 0.0], [2.236, 7.149, 32.273]], "only_these_atoms_are_printed": "those within 4.5 Å of the defect", "the_emptied_site_x_y_z_A": [1.99, 1.81, 17.7], "atoms_x_y_z_A": "O 1.92 1.67 13.21; Zr 2.41 2.72 14.96; Hf 5.08 14.93 15.03; O 3.41 0.95 15.45; O 1.04 1.43 16.12; O 1.24 3.96 16.37; O 1.23 14.03 16.39; O 3.86 3.43 16.43; O 3.89 13.70 16.43; Zr 2.66 0.18 17.21; Zr 2.72 5.02 17.45; Hf 0.08 2.59 17.53; O 4.34 0.95 17.96; Ag 1.50 0.88 19.75; Ag 4.22 14.19 19.79; Ag 1.27 3.96 19.87; Ag 3.73 2.79 19.91; Ag 1.60 13.02 19.93; O 4.81 1.04 20.95; Ag 0.63 14.43 22.25; Ag 3.25 13.01 22.26; Ag 0.66 2.58 22.27; Ag 3.03 0.90 22.28; Ag 3.20 4.11 22.29; Ag 4.97 0.97 24.49"}, "notes_on_the_results": {"doubts": ["Atoms of the film over 6 Å from the defect moved by up to 0.5 Å, so the energy includes a change in the film itself.", "At one face or both, the electrode's atoms moved by a median of up to 0.4 Å against the film, so the energy includes its sliding or rearranging."]}, "run_times": ["r²SCAN+rVV10 relaxation of the film's bulk crystal in VASP (12 atoms): 974 s on 32 vCPUs (AMD EPYC).", "r²SCAN+rVV10, PBEsol, LDA, RPBE, TASK band edges of the film's bulk crystal in VASP (12 atoms): 110 s on 32 vCPUs (AMD EPYC).", "HSE06 band edges of the film's bulk crystal in VASP (12 atoms): 2,856 s on 32 vCPUs (AMD EPYC).", "r²SCAN+rVV10 Berry phases and PBEsol optical permittivity of the film's bulk crystal in VASP (12 atoms): 1,084 s on 32 vCPUs (AMD EPYC).", "r²SCAN+rVV10 relaxation of an electrode's bulk crystal in VASP (4 atoms): 285 s on 16 vCPUs (AMD EPYC).", "search for an interface's structure with the learned potential PET-MAD, 2 runs (122 atoms): 624 to 800 s each on 32 vCPUs (AMD EPYC, Intel Xeon).", "first relaxation of a capacitor with the learned potential PET-MAD, 8 runs (158 to 194 atoms): 16 to 30 s each on 8 vCPUs (AMD EPYC).", "r²SCAN+rVV10 relaxation of a capacitor in VASP, with steps from PET-MAD, 11 runs (158 to 194 atoms): 2,346 to 5,593 s each on 32 vCPUs (AMD EPYC, Intel Xeon).", "search for a defect's site with the learned potential PET-MAD (194 atoms): 248 s on 32 vCPUs (Intel Xeon).", "r²SCAN+rVV10 single point of a capacitor in VASP, with Bader charges by critic2, 2 runs (194 atoms): 2,030 to 2,689 s each on 32 vCPUs (AMD EPYC).", "PBEsol, LDA, RPBE single points of a capacitor in VASP, 2 runs (194 atoms): 1,313 to 1,876 s each on 32 vCPUs (AMD EPYC).", "PBEsol single point of a capacitor in VASP, 2 runs (194 atoms): 1,560 to 1,831 s each on 32 vCPUs (AMD EPYC, Intel Xeon).", "r²SCAN+rVV10 single point of a capacitor with spin in VASP, 2 runs (194 atoms): 2,485 to 4,405 s each on 32 vCPUs (AMD EPYC).", "TASK single point of a capacitor in VASP (194 atoms): 2,516 s on 32 vCPUs (Intel Xeon).", "r²SCAN+rVV10 band edges and Berry phase of a crystal that repeats the film's middle in VASP (12 atoms): 136 s on 32 vCPUs (AMD EPYC)."]}